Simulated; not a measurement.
{"series": "The ideal strength of W5Si3-type crystals in shear on (0 1 0) along [0 0 1]", "what_changes": "the crystal", "about": "These values are gathered from the members' own records, and the series may have further members that aren't given here. A pair of members is compared in the methods that have both. The methods disagree on it if two put it in opposite orders, each by more than any stated margin, and it's otherwise too close to tell if one is within that margin. Signs are counted likewise. A percentage is null where the mean size is within the margin. Agreement between methods doesn't show that they're right.", "quantities": [{"quantity": "the peak stress, in GPa", "methods_and_checks": ["The ideal strength is the first peak of the true stress against the engineering strain, along a path that keeps the cell's periodicity and the symmetry that the load leaves. It is an upper bound for a crystal with no defects, and real ones usually fail far below it. Each functional followed its own path in VASP 6.6.1 (a patched build). On the cases calculated so far, the main method missed its check against published measurements, most of them taken from abstracts or at second hand: a crystal's lowest limit in shear differed from the stress at an indenter's first pop-in by 38% (1.9 GPa) at the median of 22 crystals, and was the higher in 12, and the order was right in 83% of the pairs whose measurements differ by over 30%."], "members": [{"member": "W5Si3-type Mo5Si3", "r2SCAN": 17.3, "PBEsol": 16.8, "RPBE": 15.5}, {"member": "W5Si3-type W5Si3", "r2SCAN": 18.2, "PBEsol": 17.4, "RPBE": 15.9}], "agreement": {"margin": 0.2, "all methods": {"on_each_member's_sign": {"agree": 2, "disagree": 0}, "on_each_pair's_order": {"agree": 1, "disagree": 0}}, "PBEsol against r2SCAN": {"on_each_member's_sign": {"agree": 2, "disagree": 0}, "on_each_pair's_order": {"agree": 1, "disagree": 0}, "mean_difference": -0.65, "mean_absolute_difference_as_percent_of_the_mean_size": 3.7, "mean_absolute_difference_in_changes_between_members_as_percent_of_their_mean_size": 33.3}, "RPBE against r2SCAN": {"on_each_member's_sign": {"agree": 2, "disagree": 0}, "on_each_pair's_order": {"agree": 1, "disagree": 0}, "mean_difference": -2.05, "mean_absolute_difference_as_percent_of_the_mean_size": 11.5, "mean_absolute_difference_in_changes_between_members_as_percent_of_their_mean_size": 55.6}}}, {"quantity": "the strain at the peak, in per cent", "methods_and_checks": ["The ideal strength is the first peak of the true stress against the engineering strain, along a path that keeps the cell's periodicity and the symmetry that the load leaves. It is an upper bound for a crystal with no defects, and real ones usually fail far below it. Each functional followed its own path in VASP 6.6.1 (a patched build). On the cases calculated so far, the main method missed its check against published measurements, most of them taken from abstracts or at second hand: a crystal's lowest limit in shear differed from the stress at an indenter's first pop-in by 38% (1.9 GPa) at the median of 22 crystals, and was the higher in 12, and the order was right in 83% of the pairs whose measurements differ by over 30%."], "members": [{"member": "W5Si3-type Mo5Si3", "r2SCAN": 24.5, "PBEsol": 24.5, "RPBE": 24.5}, {"member": "W5Si3-type W5Si3", "r2SCAN": 22.6, "PBEsol": 22.5, "RPBE": 22.8}], "agreement": {"margin": 2.0, "all methods": {"on_each_member's_sign": {"agree": 2, "disagree": 0}, "on_each_pair's_order": {"agree": 0, "disagree": 0, "too_close_to_tell": 1}}, "PBEsol against r2SCAN": {"on_each_member's_sign": {"agree": 2, "disagree": 0}, "on_each_pair's_order": {"agree": 0, "disagree": 0, "too_close_to_tell": 1}, "mean_difference": -0.05, "mean_absolute_difference_as_percent_of_the_mean_size": 0.2, "mean_absolute_difference_in_changes_between_members_as_percent_of_their_mean_size": null}, "RPBE against r2SCAN": {"on_each_member's_sign": {"agree": 2, "disagree": 0}, "on_each_pair's_order": {"agree": 0, "disagree": 0, "too_close_to_tell": 1}, "mean_difference": 0.1, "mean_absolute_difference_as_percent_of_the_mean_size": 0.4, "mean_absolute_difference_in_changes_between_members_as_percent_of_their_mean_size": null}}}]}